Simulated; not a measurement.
{"property": "how strain changes a point defect's energies", "host": "orthorhombic Si2N2O", "formula": "Si2N2O", "defect": "O on a site of N paired with O on a site of N", "symbol": "O_N–O_N", "method": "Plane-wave PAW DFT, in a supercell of 160 sites with one k-point away from Γ, Gaussian smearing of 0.01 eV and no symmetry, at 0 K and without vibrations, dispersion or spin–orbit coupling. Each charge starts from its own lowest site, structure and spin, which a search of many sites, rebonded shapes and random moves had found in r²SCAN and HSE06, without strain and with an older build. HSE06 relaxed the atoms to 0.005 eV/Å without strain, and to 0.01 at each strain of the series. DD-r²SCAN and r²SCAN each moved the atoms again, without strain. Each method has its own lattice and elastic constants, and its cutoff's middle is 510 eV in HSE06, 570 eV in DD-r²SCAN and 570 eV in r²SCAN. DD-r²SCAN is a dielectric-dependent global hybrid on r²SCAN, whose 31.1% of exact exchange is the inverse of r²SCAN's optical permittivity. Each relaxed cell was searched for lower electronic states. A strained one starts from the unstrained structure and magnetic order, so another form may come lower under strain. Dipoles come from the stress less the perfect supercell's, averaged over the defect's own symmetry. Charged formation energies have Kumagai and Oba's correction, with r²SCAN's static permittivity and its slope in the strain. Their dipoles take the band edge's own slope, in place of the program's estimated offset.", "known_error": "Against measurements, and as a share of their mean size, HSE06 missed the volumes of 12 dopants in Si, Ge, GaAs and diamond by 20% on average, the pressure shifts of 16 levels in Si, Ge, GaAs and InP by 19%, and the traceless dipoles of 6 defects in Si and diamond by 26%, with every clear sign right. Most of those levels' shifts are largely the band's own. No other host was checked, and so no oxide or nitride.", "definitions": "Strain and stress are positive in tension. The conventional cell's a lies along x and its b in the plane of x and y, and tensors are listed as xx, yy, zz, yz, xz and xy. The elastic dipole is minus the formation energy's slope in the strain, with the atoms' chemical potentials fixed. The relaxation volume is that energy's slope in the pressure, where 1 Å³ is 6.24 meV/GPa. It's the crystal's change of volume at a fixed number of sites. An atom's listed neighbours are only its nearest, and may leave out bonds that are over about a tenth longer. A charged defect's values depend on where its electrons go, and have the Fermi level tied to the valence band's top unless they name the conduction band. Where a strain splits either edge, dipoles and slopes take its mean, while the series takes the highest valence state and the lowest conduction one. Under biaxial strain the crystal is a film on the named plane with a free face, and under uniaxial stress a bar along the named direction with free sides, both by linear elasticity. The values hold only for the printed form and its copies under the host's symmetry. Any form on an unlike site or along an unlike bond wasn't strained, though it can lie close in energy and have slopes of the other sign.", "notes": ["By the search it can also take the charge -1, 0 and +2, at which it wasn't strained."], "host_crystal": {"space_group": "Cmc2_1", "a_b_c_Å": {"HSE06": [8.887, 5.506, 4.857], "DD-r²SCAN": [8.832, 5.474, 4.829], "r²SCAN": [8.885, 5.501, 4.856]}, "volume_per_atom_Å3": {"HSE06": 11.88, "DD-r²SCAN": 11.67, "r²SCAN": 11.87}, "bulk_modulus_GPa": {"HSE06": 143, "DD-r²SCAN": 147, "r²SCAN": 134}, "elastic_constants_in_HSE06_GPa": {"C11": 337, "C12": 91, "C13": 59, "C22": 260, "C23": 39, "C33": 337, "C44": 143, "C55": 64, "C66": 80}, "band_gap_eV": {"HSE06": 6.59, "DD-r²SCAN": 8.2, "r²SCAN": 5.63}, "gap_under_pressure_meV_per_GPa": {"HSE06": 57.8, "DD-r²SCAN": 63.2, "r²SCAN": 66.4}, "dipole_to_add_per_unit_charge_for_the_conduction_band_in_HSE06_eV": [11.1, 5.8, 9.1, 0.0, 0.0, 0.0]}, "states": [{"charge": -2, "net_spin_μB": 0, "structure_in_HSE06": {"point_group_within_0.1_Å": "1", "in_words": "One O lies between the sites, with 2 Si at 1.62 to 1.73 Å. One Si has 2 O at 1.62 to 1.67 Å, 1 N at 1.74 Å and 1 Si at 2.26 Å, and lies 0.48 Å from a site of Si, which in the perfect crystal has 4 neighbours at a mean 1.70 Å. One O has 2 Si at 1.60 to 1.73 Å, and lies 0.72 Å from a site of N, which in the perfect crystal has 3 neighbours at a mean 1.72 Å. A site of N, which in the perfect crystal has 3 neighbours at a mean 1.72 Å, is empty, with 2 Si at 1.41 to 1.44 Å and 1 Si at 1.70 Å from its middle. The host's other largest moves are Si by 0.33 Å and O by 0.32 Å.", "nearest_atoms_Å": ["O -0.79 -0.03 0.17", "Si 0.43 -0.32 -0.85", "O 0.68 -0.53 1.83", "Si -0.54 0.81 -2.55", "Si 0.73 -2.10 2.16", "O 2.05 -0.02 -0.55", "Si -0.80 2.40 -0.59", "Si -0.62 0.61 1.77", "N 0.32 -2.01 -1.24", "O -2.37 2.97 -0.50"]}, "elastic_dipole_eV": {"HSE06": [4.8, 8.5, 13.5, -1.7, -5.4, -2.2], "DD-r²SCAN": [5.4, 8.6, 14.1, -1.9, -5.7, -2.5], "r²SCAN": [5.6, 9.1, 14.5, -1.8, -5.5, -2.4]}, "relaxation_volume_Å3": {"HSE06": 10.3, "DD-r²SCAN": 10.5, "r²SCAN": 11.9}, "relaxation_volume_with_the_Fermi_level_at_the_conduction_band_Å3": {"HSE06": -8.2, "DD-r²SCAN": -9.8, "r²SCAN": -9.4}, "slopes_of_the_formation_energy": {"meV_per_%_of_biaxial_strain": {"(0 0 1)": {"HSE06": -94, "DD-r²SCAN": -102, "r²SCAN": -111}}, "meV_per_%_of_strain_under_uniaxial_stress": {"[1 0 0]": {"HSE06": -1, "DD-r²SCAN": -7, "r²SCAN": -10}}}}], "agreement_of_the_methods": "Each of the defect's volumes and slopes has 3 methods. Of the 4 that aren't close to zero, they agree on every sign, and their range is a median 16% of the largest size.", "series_in_HSE06": {"hydrostatic_pressure": {"volume_change_%": [-1.5, 0.0, 1.5], "pressure_GPa": [2.08, 0.0, -2.21], "band_gap_eV": [6.716, 6.587, 6.467], "charge_-2": {"change_in_formation_energy_meV": [146, 0, -135], "mean_distance_from_O_to_its_2_nearest_Si_Å": [1.669, 1.671, 1.672]}}, "biaxial_strain_on_(0 0 1)": {"strain_%": [-2.0, -1.0, 0.0, 1.0, 2.0], "stress_GPa": [-6.86, -3.59, 0.0, 3.87, 7.85], "volume_change_per_unit_strain": 1.71, "band_gap_eV": [6.892, 6.735, 6.587, 6.447, 6.306], "rise_of_the_valence_top_beyond_its_mean_slope_meV": [-27, -7, 0, -6, -22], "charge_-2": {"change_in_formation_energy_meV": [210, 100, 0, -98, -212], "mean_distance_from_O_to_its_2_nearest_Si_Å": [1.663, 1.667, 1.671, 1.675, 1.68]}}, "uniaxial_stress_along_[1 0 0]": {"strain_%": [-1.0, 0.0, 1.0], "stress_GPa": [-2.97, 0.0, 3.0], "volume_change_per_unit_strain": 0.53, "band_gap_eV": [6.659, 6.587, 6.501], "charge_-2": {"change_in_formation_energy_meV": [-6, 0, -10], "mean_distance_from_O_to_its_2_nearest_Si_Å": [1.668, 1.671, 1.673]}}}, "run_times": ["HSE06 relaxation and search for lower states of the perfect supercell, in the DFT code (160 atoms): 24 s on one H200.", "HSE06 relaxation and search for lower states, in the DFT code (160 atoms): 47 s on one H100.", "HSE06 relaxations and searches for lower states under strain of the perfect supercell, in the DFT code, 3 runs (160 atoms): 44 to 80 s each on one H200.", "HSE06 relaxations and searches for lower states under strain, in the DFT code (160 atoms): 181 s on one H100.", "DD-r²SCAN relaxation and search for lower states of the perfect supercell, in the DFT code (160 atoms): 47 s on one H200.", "DD-r²SCAN relaxation and search for lower states, in the DFT code (160 atoms): 37 s on one H100.", "r²SCAN relaxation and search for lower states of the perfect supercell, in the DFT code (160 atoms): 101 s on 8 vCPUs (AMD EPYC).", "r²SCAN relaxation and search for lower states, in the DFT code (160 atoms): 154 s on 8 vCPUs (AMD EPYC)."]}